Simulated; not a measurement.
{"series": "Adsorption of C4F6 on NHx-ended nitrides", "what_changes": "the nitride", "about": "These values are gathered from the members' own records, and the series may have further members that aren't given here. A pair of members is compared in the methods that have both. The methods disagree on it if two put it in opposite orders, each by more than any stated margin, and it's otherwise too close to tell if one is within that margin. Signs are counted likewise. A percentage is null where the mean size is within the margin. Agreement between methods doesn't show that they're right.", "quantities": [{"quantity": "adsorption energy, in eV", "methods_and_checks": ["Plane-wave PAW DFT, with one adsorbate in a periodic slab's cell. A learned potential proposed the poses, r²SCAN+rVV10 relaxed the best, and the other functionals took its lowest structure, which they relaxed again on metals and left as it was elsewhere, so another form may be lower in them. Each value is for the lowest structure found in which the adsorbate stays whole, counted from the clean slab and the free adsorbate, and is negative for binding. A member that reacted in every start, or in effect in its lowest structure, is missing. Reactions weren't searched for and no barrier was calculated, so a member with no remark on a lower product may be only metastable too. Members can also differ in their cell, as each one's coverage shows, and unlike surfaces in their slab's thickness and in how fully they're ended."], "members": [{"member": "AlN(0001), with NH₂ on three in four of the top Al atoms and NH₃ on the rest", "note": "1.0 per nm²; no bond to the surface; the search also met a lower product of a reaction, at -2.57 eV in r²SCAN+rVV10; its class is unchecked against measurements", "r²SCAN+rVV10": -0.52, "rev-vdW-DF2": -0.37, "RPBE-D3": -0.34, "HSE06-D3": -0.37, "ωB97M-V": -0.48}, {"member": "β-Si₃N₄(0001) with 6.0 NH₂ and 6.0 NH per nm²", "note": "0.7 per nm²; no bond to the surface; its class is unchecked against measurements", "r²SCAN+rVV10": -0.44, "rev-vdW-DF2": -0.33, "RPBE-D3": -0.33, "HSE06-D3": -0.36, "ωB97M-V": -0.43}, {"member": "TiN(111), with a full layer of NH in the places of the next N", "note": "1.1 per nm²; no bond to the surface; its class is unchecked against measurements", "r²SCAN+rVV10": -0.49, "rev-vdW-DF2": -0.34, "vdW-DF2": -0.4}, {"member": "GaN(0001), with NH₂ on three in four of the top Ga atoms and NH₃ on the rest", "note": "1.0 per nm²; no bond to the surface; the search also met a lower product of a reaction, at -2.41 eV in r²SCAN+rVV10; its class is unchecked against measurements", "r²SCAN+rVV10": -0.52, "rev-vdW-DF2": -0.35, "RPBE-D3": -0.31, "HSE06-D3": -0.37, "ωB97M-V": -0.47}, {"member": "θ-TaN(0001), with a full layer of NH in the places of the next N", "note": "1.1 per nm²; no bond to the surface; its class is unchecked against measurements", "r²SCAN+rVV10": -0.51, "rev-vdW-DF2": -0.35, "vdW-DF2": -0.41}], "agreement": {"margin": 0.05, "all methods": {"on_each_member's_sign": {"agree": 5, "disagree": 0}, "on_each_pair's_order": {"agree": 0, "disagree": 0, "too_close_to_tell": 10}}, "rev-vdW-DF2 against r²SCAN+rVV10": {"on_each_member's_sign": {"agree": 5, "disagree": 0}, "on_each_pair's_order": {"agree": 0, "disagree": 0, "too_close_to_tell": 10}, "mean_difference": 0.148, "mean_absolute_difference_as_percent_of_the_mean_size": 29.8, "mean_absolute_difference_in_changes_between_members_as_percent_of_their_mean_size": null}, "RPBE-D3 against r²SCAN+rVV10": {"on_each_member's_sign": {"agree": 3, "disagree": 0}, "on_each_pair's_order": {"agree": 0, "disagree": 0, "too_close_to_tell": 3}, "mean_difference": 0.167, "mean_absolute_difference_as_percent_of_the_mean_size": 33.8, "mean_absolute_difference_in_changes_between_members_as_percent_of_their_mean_size": 125.0}, "HSE06-D3 against r²SCAN+rVV10": {"on_each_member's_sign": {"agree": 3, "disagree": 0}, "on_each_pair's_order": {"agree": 0, "disagree": 0, "too_close_to_tell": 3}, "mean_difference": 0.127, "mean_absolute_difference_as_percent_of_the_mean_size": 25.7, "mean_absolute_difference_in_changes_between_members_as_percent_of_their_mean_size": 87.5}, "ωB97M-V against r²SCAN+rVV10": {"on_each_member's_sign": {"agree": 3, "disagree": 0}, "on_each_pair's_order": {"agree": 0, "disagree": 0, "too_close_to_tell": 3}, "mean_difference": 0.0333, "mean_absolute_difference_as_percent_of_the_mean_size": 6.8, "mean_absolute_difference_in_changes_between_members_as_percent_of_their_mean_size": 50.0}, "vdW-DF2 against r²SCAN+rVV10": {"on_each_member's_sign": {"agree": 2, "disagree": 0}, "on_each_pair's_order": {"agree": 0, "disagree": 0, "too_close_to_tell": 1}, "mean_difference": 0.095, "mean_absolute_difference_as_percent_of_the_mean_size": 19.0, "mean_absolute_difference_in_changes_between_members_as_percent_of_their_mean_size": null}}}]}